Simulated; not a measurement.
{"series": "Paramagnetic pairs with N on a site of O in β-Ga₂O₃, at the charge +3", "what_changes": "its partner (a small v is a vacancy)", "about": "These values are gathered from the members' own records, and the series may have further members that aren't given here. A pair of members is compared in the methods that have both. The methods disagree on it if two put it in opposite orders, each by more than any stated margin, and it's otherwise too close to tell if one is within that margin. Signs are counted likewise. A percentage is null where the mean size is within the margin. Agreement between methods doesn't show that they're right.", "quantities": [{"quantity": "the principal hyperfine coupling of ⁶⁹Ga, for the shell and along the axis where it's largest in HSE06, in MHz", "methods_and_checks": ["These are calculated by DFT in VASP, in HSE06, a dielectric-dependent PBE0, r²SCAN and PBEsol, all at HSE06's static structure, with no spin–orbit coupling. Even in the hybrids, a small isotropic part can be off by tens of per cent or more for that reason, as each record's tests on radicals show. Each cell has one k-point. For the same spin density a coupling goes as 1/S. Against measured couplings, HSE06's median error in size was 7% for nuclei other than transition-metal guests' own, which passed our check, and 39% for those, which missed it: d³ and d⁵ ions were too small, and the d⁷ and d⁸ ions of Co, Ni and Cu too large."], "members": [{"member": "Ca_Ga, S = 1/2", "note": "on site 1 of O's 3 kinds (3 Ga at a mean 1.91 Å in the crystal) and site 2 of Ga's 2 kinds (6 O at a mean 2.00 Å in the crystal)", "HSE06": 72.0, "DD-PBE0": 70.9, "r²SCAN": 86.0}, {"member": "Mg_Ga, S = 1/2", "note": "on site 1 of O's 3 kinds (3 Ga at a mean 1.91 Å in the crystal) and site 2 of Ga's 2 kinds (6 O at a mean 2.00 Å in the crystal)", "HSE06": 89.9, "DD-PBE0": 88.5, "r²SCAN": 107.0, "PBEsol": 125.0}, {"member": "Zn_Ga, S = 1/2", "note": "on site 1 of Ga's 2 kinds (4 O at a mean 1.84 Å in the crystal) and site 1 of O's 3 kinds (3 Ga at a mean 1.91 Å in the crystal)", "HSE06": 91.5, "DD-PBE0": 90.1, "r²SCAN": 110.0, "PBEsol": 125.0}, {"member": "v_Ga, S = 1/2", "note": "on site 1 of Ga's 2 kinds (4 O at a mean 1.84 Å in the crystal) and site 1 of O's 3 kinds (3 Ga at a mean 1.91 Å in the crystal). Its name describes its structure poorly."}]}, {"quantity": "the principal hyperfine coupling of ¹⁷O, for the shell and along the axis where it's largest in HSE06, in MHz", "methods_and_checks": ["These are calculated by DFT in VASP, in HSE06, a dielectric-dependent PBE0, r²SCAN and PBEsol, all at HSE06's static structure, with no spin–orbit coupling. Even in the hybrids, a small isotropic part can be off by tens of per cent or more for that reason, as each record's tests on radicals show. Each cell has one k-point. For the same spin density a coupling goes as 1/S. Against measured couplings, HSE06's median error in size was 7% for nuclei other than transition-metal guests' own, which passed our check, and 39% for those, which missed it: d³ and d⁵ ions were too small, and the d⁷ and d⁸ ions of Co, Ni and Cu too large."], "members": [{"member": "Ca_Ga, S = 1/2", "note": "on site 1 of O's 3 kinds (3 Ga at a mean 1.91 Å in the crystal) and site 2 of Ga's 2 kinds (6 O at a mean 2.00 Å in the crystal)", "HSE06": -75.7, "DD-PBE0": -75.9, "r²SCAN": -84.8, "PBEsol": -65.8}, {"member": "Mg_Ga, S = 1/2", "note": "on site 1 of O's 3 kinds (3 Ga at a mean 1.91 Å in the crystal) and site 2 of Ga's 2 kinds (6 O at a mean 2.00 Å in the crystal)", "HSE06": -77.3, "DD-PBE0": -77.6, "r²SCAN": -86.0, "PBEsol": -68.5}, {"member": "Zn_Ga, S = 1/2", "note": "on site 1 of Ga's 2 kinds (4 O at a mean 1.84 Å in the crystal) and site 1 of O's 3 kinds (3 Ga at a mean 1.91 Å in the crystal)", "HSE06": -58.3, "DD-PBE0": -58.5, "r²SCAN": -66.3, "PBEsol": -50.7}, {"member": "v_Ga, S = 1/2", "note": "on site 1 of Ga's 2 kinds (4 O at a mean 1.84 Å in the crystal) and site 1 of O's 3 kinds (3 Ga at a mean 1.91 Å in the crystal). Its name describes its structure poorly."}]}]}